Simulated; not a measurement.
{"material": "Cmc2₁ Ge₂ON₂(100) on I-42d SiO₂(101)", "family": "junctions of semiconductors and insulators", "design": {"substrate": "SiO2 I-42d", "film": "Ge2ON2", "fit": 1}, "method": "One abrupt interface between two stoichiometric slabs in vacuum, at 0 K, with the film strained to the substrate. Indices are on the axes of each space group's standard setting. Each crystal was relaxed beforehand in r²SCAN+rVV10 in VASP. The learned potential PET-MAD ranked its faces and endings, and with D3 chose the arrangement, and but for magnetic metals and some other magnets set the film's thinning and inner displacements and each slab's far face, which DFT holds as they are. r²SCAN+rVV10 in our DFT code (PAW, 480 eV, dipole correction) relaxed up to 6 Å on each side of the interface, and the same atoms of each slab alone, for up to three pairs of endings. The values are those of the pair with the highest work of separation less the cost of its two cuts, which is the potential's less what the bare slabs gain in DFT. That pair's bare substrate is then looked up in a table, made once beforehand, of the slabs that this library's calculations relaxed for the same cut of that face. The lowest in the same cell and on the same k-mesh is taken, unless one on another mesh, or in a smaller cell that tiles this one, is clearly lower. Any with more paired anions is passed over. The table's slab is run as it stands, in this cell and on this k-mesh, and here it's 0.64 J/m² lower than the search's own. So the work of separation, the substrate's bare levels and the dipole are that slab's. The bare film is the search's own, and may not be its lowest. The field that carries the joined cell's band edges to the interface is still fitted with the search's own slab. Band edges are those of the unstrained bulk crystals in HSE06, plus any spin–orbit shift, lined up by the atoms' potentials in each slab's middle, and followed to the interface along any field there. The spin–orbit shifts of Ge₂ON₂ are from r²SCAN in VASP.", "check_against_measurements": {"summary": "The valence offsets were compared with published measurements on 103 pairs, whatever face was measured, and the conduction offsets on 40, many of them derived from measured gaps. They were 0.91 and 0.93 eV off (root mean square). Half of the valence offsets were within 0.38 eV, but 19 missed by over 1 eV, and the worst by 3.9 eV. Sorted afterwards, those with a face that is said to be made neutral by a partly filled plane, or with a warning of a field, did no better than predicting no change, and those with a gap of over 6 eV were about 1.2 eV off. The work and the dipole are unchecked. About a fifth of the library was added after this comparison: most of its magnets, ordered alloys and semimetals, every crystal of over 24 atoms, and those with Pr, Nd or a noble gas.", "properties": {"valence offset": {"bar": "missed, with a mean error in a change of 0.92 eV, against a bar of 0.35 and 1.76 for predicting no change", "least_change_taken_as_resolved": "0.95 eV"}, "conduction offset": {"bar": "missed, with a mean error in a change of 0.70 eV, against a bar of 0.35 and 1.42 for predicting no change", "least_change_taken_as_resolved": "0.95 eV"}}}, "known_limit": "Our DFT code often warns that a k-mesh, which is shifted off Γ, lacks the crystal's symmetry. For 107 bulk crystals with that warning, the HSE06 gaps were within 0.1 eV of VASP's. Its effect on the slabs is untested.", "warnings": ["Nothing tests how far the two crystals would react in time, or whether this interface could be grown. Other faces, endings or oxygen contents can give very different values."], "caution": "Some of these results are doubtful; see the notes after them.", "substrate": {"formula": "SiO2", "space_group": "I-42d", "lattice_lengths_A": [4.886, 4.886, 7.298], "face": "(101)", "cells_in_the_ending": 2, "outer_planes_before_relaxing": "O, O at 0.4 Å, Si₂O at 0.9 Å, O₂ at 2.5 Å", "on_the_relaxed_bare_face": "each element's outermost atom lies at a depth of 0.0 Å for O and 1.2 Å for Si", "hse06_gap_eV": 7.83, "r2scan_rvv10_gap_without_spin_orbit_coupling_eV": 6.53, "spin_orbit_coupling_included": false, "bare_ionisation_energy_eV": 9.6, "bare_electron_affinity_eV": 1.77}, "film": {"formula": "Ge2ON2", "space_group": "Cmc2_1", "lattice_lengths_A": [9.301, 5.747, 5.109], "face": "(100)", "cells_in_the_ending": 1, "outer_planes_before_relaxing": "O, Ge₂N₂ at 1.8 Å, Ge₂N₂ at 2.9 Å (the cut goes through a plane of O₂, and leaves it partly filled, with O)", "on_the_relaxed_bare_face": "each element's outermost atom lies at a depth of 0.0 Å for O, 1.5 Å for Ge and 2.0 Å for N", "note": "The lattice lengths are the unstrained crystal's, and the bare levels the strained film's.", "hse06_gap_eV": 4.45, "r2scan_rvv10_gap_without_spin_orbit_coupling_eV": 3.38, "spin_orbit_coupling_included": true, "bare_ionisation_energy_eV": 10.51, "bare_electron_affinity_eV": 6.06}, "fit": "3 cells of Ge₂ON₂(100) on 4 of SiO₂(101), with [001] along [010], in 85.8 Å² and 240 atoms; the film is strained by +1.9% and −4.4% in the plane and +0.6% along its normal", "values": {"valence_offset_eV": 1.18, "conduction_offset_eV": -2.2, "work_of_separation_J_per_m2": 2.48, "shortest_distance_across_A": 1.63, "interface_dipole_eV": 2.09, "alignment": "straddling (type I), with the lower conduction edge in Ge₂ON₂ and the higher valence edge in Ge₂ON₂"}, "standard_errors": {"valence_offset_eV": 0.15, "conduction_offset_eV": 0.15, "interface_dipole_eV": 0.15}, "definitions": {"valence_offset_eV": "The film's valence edge less the substrate's.", "conduction_offset_eV": "The film's conduction edge less the substrate's.", "work_of_separation_J_per_m2": "The energy to part the interface into two relaxed slabs, with the film still strained.", "shortest_distance_across_A": "The shortest distance between an atom of the substrate and one of the film.", "interface_dipole_eV": "How far joining raises the film's levels against the substrate's, from where a common vacuum level puts them.", "standard_errors": "Rough allowances for tied endings, a field in a slab, charge in r²SCAN's bands or a semimetal's gap on the k-mesh. They aren't statistical, and leave out the method's own error."}, "search": ["the learned potential PET-MAD, with D3's dispersion, relaxed 64 placings of 2 pairs of endings, and has a work of separation of 2.92 J/m² for this one, against its own bare slabs", "SiO₂(101) is made neutral by a partly filled outer plane, and ends, before relaxing and in 2 cells of its face, in O, O at 0.4 Å, Si₂O at 0.9 Å, O₂ at 2.5 Å", "Ge₂ON₂ ends, before relaxing and in one cell of its face, in O, Ge₂N₂ at 1.8 Å, Ge₂N₂ at 2.9 Å (the cut goes through a plane of O₂, and leaves it partly filled, with O)"], "other_endings": ["with SiO₂ ending in O, Si₂O₂ at 1.6 Å, O₂ at 2.0 Å, Si₂O₂ at 2.5 Å, the search's own cells rank 0.23 J/m² behind in the same DFT, and that pair was taken no further"], "bonding": "shortest distance across 1.63 Å (O–Si, the film's atom first); contacts within 1.17 times their covalent radii and 0.7 Å of both atoms' shortest: O–Si 3.5 per nm² at 1.63–1.68 Å, Ge–O 3.5 per nm² at 1.75–1.89 Å", "structure": {"cell_A": [[4.886, 0.0, 0.0], [0.0, 17.565, 0.0], [0.0, 0.0, 53.76]], "symbols": "O O O Si Si O O Si Si O O O O O O Si Si O O Si Si O O O O O O Si Si O O Si Si O O O O O O Si Si O O Si Si O O O O O O Si Si O O Si Si O O O O O O Si Si O O Si Si O O O O O O Si Si O O Si Si O O O O O O Si Si O O Si Si O O O O O O Si Si O O Si Si O O O O O O Si Si O O Si Si O O O O Ge Ge N N N N Ge Ge O O Ge Ge N N N N Ge Ge O O Ge Ge N N N N Ge Ge O O Ge Ge N N N N Ge Ge O O Ge Ge N N N N Ge Ge O O Ge Ge N N N N Ge Ge O O Ge Ge N N N N Ge Ge O O Ge Ge N N N N Ge Ge O O Ge Ge N N N N Ge Ge O O Ge Ge N N N N Ge Ge O O Ge Ge N N N N Ge Ge O O Ge Ge N N N N Ge Ge O", "substrate_atoms": 120, "positions_from_the_learned_potential_A": [[3.47, 1.86, 6.89], [1.53, 0.35, 8.2], [3.86, 9.01, 9.08], [2.91, 1.29, 8.19], [0.5, 8.67, 9.27], [2.58, 2.36, 9.45], [0.56, 7.13, 9.79], [4.72, 6.5, 11.12], [2.22, 2.09, 10.95], [3.5, 5.45, 10.96], [0.92, 0.89, 10.88], [1.78, 3.45, 11.69], [4.13, 7.8, 11.9], [1.04, 5.88, 11.98], [3.39, 1.5, 11.9], [2.34, 4.96, 12.0], [4.64, 0.53, 12.09], [2.97, 5.1, 13.48], [0.53, 0.71, 13.48], [0.0, 0.63, 15.01], [2.44, 5.02, 15.01], [3.66, 8.36, 15.08], [1.22, 3.97, 15.08], [1.92, 6.46, 15.51], [4.36, 2.07, 15.51], [1.22, 0.16, 15.95], [3.66, 4.56, 15.95], [2.44, 7.9, 16.02], [4.89, 3.5, 16.02], [2.97, 7.82, 17.54], [0.53, 3.43, 17.54], [0.0, 3.35, 19.07], [2.44, 7.74, 19.07], [3.66, 2.3, 19.14], [1.22, 6.69, 19.14], [1.92, 0.39, 19.57], [4.36, 4.78, 19.57], [1.22, 2.88, 20.01], [3.66, 7.27, 20.01], [2.44, 1.83, 20.08], [4.89, 6.22, 20.08], [2.97, 1.75, 21.6], [0.53, 6.14, 21.6], [0.24, 6.13, 23.23], [2.35, 1.7, 23.07], [3.98, 5.02, 23.46], [1.01, 0.8, 22.99], [2.0, 3.2, 23.57], [4.67, 7.56, 23.88], [1.56, 5.69, 24.08], [3.48, 1.11, 24.05], [2.66, 4.52, 24.23], [4.79, 0.16, 23.98], [3.09, 4.12, 25.77], [0.61, 0.07, 25.43], [0.47, 1.03, 26.71], [2.9, 2.89, 26.81], [1.39, 2.37, 26.61], [3.84, 1.58, 26.72], [0.75, 10.47, 28.46], [3.47, 10.64, 6.89], [1.53, 9.13, 8.2], [3.86, 0.23, 9.08], [2.91, 10.07, 8.19], [0.5, 17.45, 9.27], [2.58, 11.14, 9.45], [0.56, 15.91, 9.79], [4.72, 15.29, 11.12], [2.22, 10.87, 10.95], [3.5, 14.24, 10.96], [0.92, 9.67, 10.88], [1.78, 12.23, 11.69], [4.13, 16.59, 11.9], [1.04, 14.66, 11.98], [3.39, 10.28, 11.9], [2.34, 13.74, 12.0], [4.64, 9.31, 12.09], [2.97, 13.88, 13.48], [0.53, 9.49, 13.48], [0.0, 9.41, 15.01], [2.44, 13.8, 15.01], [3.66, 17.14, 15.08], [1.22, 12.75, 15.08], [1.92, 15.24, 15.51], [4.36, 10.85, 15.51], [1.22, 8.95, 15.95], [3.66, 13.34, 15.95], [2.44, 16.68, 16.02], [4.89, 12.29, 16.02], [2.97, 16.6, 17.54], [0.53, 12.21, 17.54], [0.0, 12.13, 19.07], [2.44, 16.52, 19.07], [3.66, 11.08, 19.14], [1.22, 15.47, 19.14], [1.92, 9.18, 19.57], [4.36, 13.57, 19.57], [1.22, 11.66, 20.01], [3.66, 16.06, 20.01], [2.44, 10.61, 20.08], [4.89, 15.0, 20.08], [2.97, 10.53, 21.6], [0.53, 14.93, 21.6], [4.72, 14.81, 23.05], [2.67, 10.44, 23.18], [3.38, 13.92, 22.95], [1.67, 9.25, 23.63], [1.98, 11.81, 23.66], [4.3, 16.28, 23.53], [0.94, 14.18, 24.04], [4.1, 10.17, 23.86], [2.31, 13.34, 24.03], [0.25, 9.05, 24.37], [2.98, 13.45, 25.47], [0.35, 9.31, 25.98], [4.59, 10.07, 27.29], [2.99, 12.84, 26.96], [1.52, 12.68, 27.59], [3.72, 11.36, 26.86], [0.84, 0.15, 28.0], [0.83, 5.93, 46.87], [1.27, 6.31, 45.34], [3.81, 2.24, 44.73], [3.03, 6.53, 44.79], [0.66, 2.22, 44.79], [0.67, 5.2, 43.92], [3.05, 3.66, 44.03], [3.79, 5.31, 43.67], [1.29, 3.52, 43.67], [0.87, 2.96, 42.05], [3.28, 5.78, 42.05], [1.31, 3.47, 40.43], [3.75, 5.29, 40.43], [3.08, 3.61, 40.14], [0.64, 5.14, 40.14], [0.64, 2.22, 39.28], [3.08, 6.54, 39.28], [3.75, 2.36, 38.99], [1.31, 6.39, 38.99], [0.82, 5.9, 37.37], [3.27, 2.86, 37.37], [1.31, 6.39, 35.75], [3.75, 2.36, 35.75], [3.08, 6.54, 35.46], [0.64, 2.22, 35.45], [0.64, 5.14, 34.6], [3.08, 3.61, 34.6], [3.75, 5.29, 34.31], [1.31, 3.47, 34.31], [0.76, 2.96, 32.72], [3.32, 5.87, 32.69], [1.31, 3.39, 31.12], [3.74, 5.26, 31.1], [3.1, 3.57, 31.0], [0.61, 5.08, 30.73], [0.61, 2.21, 29.94], [3.11, 6.56, 29.91], [3.71, 2.4, 29.71], [1.37, 6.55, 30.15], [3.17, 3.39, 28.34], [0.83, 11.78, 46.87], [1.27, 12.17, 45.34], [3.81, 8.09, 44.73], [3.03, 12.38, 44.79], [0.66, 8.07, 44.79], [0.67, 11.06, 43.92], [3.05, 9.51, 44.03], [3.79, 11.16, 43.67], [1.29, 9.38, 43.67], [0.87, 8.81, 42.05], [3.28, 11.64, 42.05], [1.31, 9.32, 40.43], [3.75, 11.15, 40.43], [3.08, 9.47, 40.14], [0.64, 11.0, 40.14], [0.64, 8.07, 39.28], [3.08, 12.4, 39.28], [3.75, 8.22, 38.99], [1.31, 12.25, 38.99], [0.82, 11.76, 37.37], [3.27, 8.71, 37.37], [1.31, 12.25, 35.75], [3.75, 8.22, 35.75], [3.08, 12.4, 35.46], [0.64, 8.07, 35.45], [0.64, 11.0, 34.6], [3.08, 9.47, 34.6], [3.75, 11.15, 34.31], [1.31, 9.32, 34.31], [0.88, 8.76, 32.7], [3.24, 11.66, 32.72], [1.32, 9.47, 31.14], [3.77, 11.2, 31.11], [3.1, 9.48, 30.84], [0.68, 11.13, 30.95], [0.62, 8.11, 30.04], [3.05, 12.28, 29.87], [3.76, 8.34, 29.6], [1.3, 12.06, 29.3], [3.63, 8.86, 27.95], [0.83, 0.07, 46.87], [1.27, 0.46, 45.34], [3.81, 13.95, 44.73], [3.03, 0.67, 44.79], [0.66, 13.92, 44.79], [0.67, 16.91, 43.92], [3.05, 15.37, 44.03], [3.79, 17.02, 43.67], [1.29, 15.23, 43.67], [0.87, 14.67, 42.05], [3.28, 17.49, 42.05], [1.31, 15.18, 40.43], [3.75, 17.0, 40.43], [3.08, 15.32, 40.14], [0.64, 16.85, 40.14], [0.64, 13.93, 39.28], [3.08, 0.69, 39.28], [3.75, 14.07, 38.99], [1.31, 0.54, 38.99], [0.82, 0.05, 37.37], [3.27, 14.57, 37.37], [1.31, 0.54, 35.75], [3.75, 14.07, 35.75], [3.08, 0.69, 35.46], [0.64, 13.93, 35.45], [0.64, 16.85, 34.6], [3.08, 15.32, 34.6], [3.75, 17.0, 34.31], [1.31, 15.18, 34.31], [0.89, 14.68, 32.68], [3.3, 17.44, 32.65], [1.3, 15.04, 31.0], [3.74, 16.93, 31.02], [3.05, 15.29, 30.58], [0.62, 16.77, 30.73], [0.62, 13.74, 29.97], [3.05, 0.71, 29.92], [3.78, 13.93, 29.55], [1.28, 0.5, 29.65], [3.74, 14.03, 27.8]], "relaxed_positions_A": [[3.47, 1.86, 6.89], [1.53, 0.35, 8.2], [3.86, 9.01, 9.08], [2.91, 1.29, 8.19], [0.5, 8.67, 9.27], [2.58, 2.36, 9.45], [0.56, 7.13, 9.79], [4.72, 6.5, 11.12], [2.22, 2.09, 10.95], [3.5, 5.45, 10.96], [0.92, 0.89, 10.88], [1.78, 3.45, 11.69], [4.13, 7.8, 11.9], [1.04, 5.88, 11.98], [3.39, 1.5, 11.9], [2.34, 4.96, 12.0], [4.64, 0.53, 12.09], [2.97, 5.1, 13.48], [0.53, 0.71, 13.48], [0.0, 0.63, 15.01], [2.44, 5.02, 15.01], [3.66, 8.36, 15.08], [1.22, 3.97, 15.08], [1.92, 6.46, 15.51], [4.36, 2.07, 15.51], [1.22, 0.16, 15.95], [3.66, 4.56, 15.95], [2.44, 7.9, 16.02], [4.89, 3.5, 16.02], [2.97, 7.82, 17.54], [0.53, 3.43, 17.54], [0.0, 3.35, 19.07], [2.44, 7.74, 19.07], [3.66, 2.3, 19.14], [1.22, 6.69, 19.14], [1.92, 0.39, 19.57], [4.36, 4.78, 19.57], [1.22, 2.88, 20.01], [3.66, 7.27, 20.01], [2.44, 1.83, 20.08], [4.89, 6.22, 20.08], [2.97, 1.75, 21.6], [0.53, 6.14, 21.6], [0.24, 6.12, 23.23], [2.33, 1.69, 23.07], [3.98, 5.0, 23.45], [0.99, 0.8, 22.97], [1.99, 3.19, 23.56], [4.66, 7.54, 23.89], [1.56, 5.67, 24.08], [3.46, 1.08, 24.05], [2.66, 4.5, 24.23], [4.78, 0.16, 23.98], [3.09, 4.11, 25.76], [0.63, 0.1, 25.42], [0.47, 1.04, 26.71], [2.9, 2.89, 26.81], [1.38, 2.38, 26.63], [3.83, 1.58, 26.71], [0.77, 10.46, 28.44], [3.47, 10.64, 6.89], [1.53, 9.13, 8.2], [3.86, 0.23, 9.08], [2.91, 10.07, 8.19], [0.5, 17.45, 9.27], [2.58, 11.14, 9.45], [0.56, 15.91, 9.79], [4.72, 15.29, 11.12], [2.22, 10.87, 10.95], [3.5, 14.24, 10.96], [0.92, 9.67, 10.88], [1.78, 12.23, 11.69], [4.13, 16.59, 11.9], [1.04, 14.66, 11.98], [3.39, 10.28, 11.9], [2.34, 13.74, 12.0], [4.64, 9.31, 12.09], [2.97, 13.88, 13.48], [0.53, 9.49, 13.48], [0.0, 9.41, 15.01], [2.44, 13.8, 15.01], [3.66, 17.14, 15.08], [1.22, 12.75, 15.08], [1.92, 15.24, 15.51], [4.36, 10.85, 15.51], [1.22, 8.95, 15.95], [3.66, 13.34, 15.95], [2.44, 16.68, 16.02], [4.89, 12.29, 16.02], [2.97, 16.6, 17.54], [0.53, 12.21, 17.54], [0.0, 12.13, 19.07], [2.44, 16.52, 19.07], [3.66, 11.08, 19.14], [1.22, 15.47, 19.14], [1.92, 9.18, 19.57], [4.36, 13.57, 19.57], [1.22, 11.66, 20.01], [3.66, 16.06, 20.01], [2.44, 10.61, 20.08], [4.89, 15.0, 20.08], [2.97, 10.53, 21.6], [0.53, 14.93, 21.6], [4.73, 14.79, 23.06], [2.66, 10.43, 23.19], [3.39, 13.9, 22.95], [1.66, 9.23, 23.6], [1.98, 11.8, 23.67], [4.31, 16.27, 23.54], [0.95, 14.16, 24.03], [4.09, 10.15, 23.86], [2.32, 13.33, 24.03], [0.25, 9.04, 24.37], [2.99, 13.44, 25.47], [0.36, 9.3, 25.97], [4.6, 10.07, 27.29], [3.0, 12.84, 26.97], [1.53, 12.68, 27.59], [3.73, 11.37, 26.85], [0.83, 0.15, 28.0], [0.84, 5.94, 46.87], [1.28, 6.33, 45.34], [3.82, 2.26, 44.73], [3.04, 6.55, 44.79], [0.67, 2.23, 44.79], [0.68, 5.22, 43.91], [3.06, 3.68, 44.02], [3.8, 5.32, 43.66], [1.3, 3.54, 43.66], [0.88, 2.97, 42.05], [3.29, 5.8, 42.05], [1.32, 3.49, 40.43], [3.76, 5.31, 40.43], [3.09, 3.63, 40.14], [0.65, 5.16, 40.13], [0.65, 2.24, 39.28], [3.09, 6.56, 39.28], [3.76, 2.38, 38.98], [1.32, 6.41, 38.98], [0.84, 5.92, 37.36], [3.28, 2.88, 37.37], [1.32, 6.41, 35.75], [3.76, 2.38, 35.75], [3.09, 6.56, 35.46], [0.65, 2.23, 35.45], [0.65, 5.16, 34.6], [3.09, 3.63, 34.6], [3.76, 5.31, 34.3], [1.32, 3.48, 34.3], [0.76, 2.98, 32.71], [3.32, 5.89, 32.69], [1.32, 3.41, 31.12], [3.75, 5.29, 31.1], [3.1, 3.59, 31.0], [0.62, 5.09, 30.73], [0.62, 2.21, 29.95], [3.13, 6.58, 29.9], [3.72, 2.41, 29.72], [1.37, 6.52, 30.01], [3.19, 3.4, 28.33], [0.84, 11.8, 46.87], [1.28, 12.19, 45.34], [3.82, 8.11, 44.73], [3.04, 12.4, 44.79], [0.67, 8.09, 44.79], [0.68, 11.07, 43.91], [3.06, 9.53, 44.02], [3.8, 11.18, 43.66], [1.3, 9.39, 43.66], [0.88, 8.83, 42.05], [3.29, 11.65, 42.05], [1.32, 9.34, 40.43], [3.76, 11.16, 40.43], [3.09, 9.49, 40.14], [0.65, 11.02, 40.13], [0.65, 8.09, 39.28], [3.09, 12.41, 39.28], [3.76, 8.24, 38.98], [1.32, 12.27, 38.98], [0.84, 11.78, 37.36], [3.28, 8.73, 37.37], [1.32, 12.27, 35.75], [3.76, 8.24, 35.75], [3.09, 12.41, 35.46], [0.65, 8.09, 35.45], [0.65, 11.02, 34.6], [3.09, 9.49, 34.6], [3.76, 11.17, 34.3], [1.32, 9.34, 34.3], [0.89, 8.77, 32.7], [3.25, 11.67, 32.71], [1.33, 9.46, 31.14], [3.79, 11.2, 31.1], [3.11, 9.48, 30.84], [0.7, 11.12, 30.94], [0.64, 8.1, 30.03], [3.07, 12.28, 29.86], [3.78, 8.35, 29.61], [1.32, 12.06, 29.3], [3.63, 8.87, 27.95], [0.84, 0.09, 46.87], [1.28, 0.48, 45.34], [3.82, 13.97, 44.73], [3.04, 0.69, 44.79], [0.67, 13.94, 44.79], [0.68, 16.93, 43.91], [3.06, 15.39, 44.02], [3.8, 17.03, 43.66], [1.3, 15.25, 43.66], [0.88, 14.68, 42.05], [3.29, 17.51, 42.05], [1.32, 15.2, 40.43], [3.76, 17.02, 40.43], [3.09, 15.34, 40.14], [0.65, 16.87, 40.13], [0.65, 13.95, 39.28], [3.09, 0.7, 39.28], [3.76, 14.09, 38.98], [1.32, 0.56, 38.98], [0.84, 0.07, 37.36], [3.28, 14.59, 37.37], [1.32, 0.56, 35.75], [3.76, 14.09, 35.75], [3.09, 0.7, 35.46], [0.65, 13.94, 35.45], [0.65, 16.87, 34.6], [3.09, 15.34, 34.6], [3.76, 17.02, 34.3], [1.32, 15.19, 34.3], [0.88, 14.71, 32.68], [3.3, 17.45, 32.65], [1.31, 15.04, 31.0], [3.75, 16.93, 31.02], [3.05, 15.3, 30.58], [0.63, 16.77, 30.73], [0.63, 13.74, 29.97], [3.06, 0.72, 29.92], [3.8, 13.94, 29.55], [1.28, 0.51, 29.65], [3.74, 14.04, 27.8]], "largest_force_eV_per_A": 0.079}, "notes_on_the_results": {"warnings": ["The slab of SiO₂ carries a field, by which its levels are put 1.01 eV higher at the interface than in its middle. The values are less sure for that.", "Alone, the slab of SiO₂ has states deep in its gap, as a face that isn't fully reconstructed does. Its bare levels, the dipole and the work may therefore be far from a real surface's, and so may the line-up where the crystals hardly bond.", "Alone, the slab of Ge₂ON₂ has states deep in its gap, as a face that isn't fully reconstructed does. Its bare levels, the dipole and the work may therefore be far from a real surface's, and so may the line-up where the crystals hardly bond.", "The joined cell has rearranged, moving an atom of O in SiO₂ by 2.2 Å, and another search could end elsewhere.", "Alone, the slab of SiO₂ has rearranged, moving an atom of O by 3.2 Å. Its bare levels are that slab's, and the work is measured against it.", "The method joins the film to the table's slab again only where under 0.5 J/m² of work is left, so this joined cell is the search's own, and may not be the lowest. A lower one would have a higher work, and could have another line-up and dipole.", "The comparison with measurements had each search's own bare slabs and joined cell, so it doesn't test a work that is found this way."]}, "run_times": ["structure search with the learned potential PET-MAD and D3 (240 atoms): 855 s on 16 vCPUs (AMD EPYC).", "r²SCAN+rVV10 potentials and edges of a bulk crystal in our DFT code, 2 runs (6 to 10 atoms): 5 to 6 s each on 16 vCPUs (AMD EPYC).", "HSE06 band edges of a bulk crystal in our DFT code, 2 runs (6 to 10 atoms): 8 to 33 s each on 16 vCPUs (AMD EPYC).", "r²SCAN+rVV10 relaxation of a slab in our DFT code, 5 runs (120 to 240 atoms): 295 to 914 s each on 16 vCPUs (AMD EPYC, Intel Xeon).", "r²SCAN+rVV10 single point of a slab in our DFT code, 5 runs (120 to 240 atoms): 48 to 443 s each on 16 vCPUs (AMD EPYC, Intel Xeon).", "r²SCAN+rVV10 single point of the table's slab in our DFT code (120 atoms): 62 s on 16 vCPUs (Intel Xeon).", "HSE06 band edges of SiO₂, at listed points and over the zone, in our DFT code (6 atoms): 9 s on 16 vCPUs (AMD EPYC).", "HSE06 band edges of Ge₂ON₂, at listed points and over the zone, in our DFT code (10 atoms): 13 s on 16 vCPUs (AMD EPYC)."]}